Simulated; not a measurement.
{"formula": "Y6RhTe5", "space_group": "C2/m", "property": "orbital make-up of the electronic states", "method": {"name": "r²SCAN+rVV10, with Löwdin's projections of the states", "program": "our DFT code", "known_error": "In our tests on 61 crystals, our DFT code and VASP agreed within 0.05 eV on a centre and 1 point on a share nine times in ten, but another choice of orbitals often changes a share by 10 to 60% of itself, and typically moves a centre by 0.1 eV, or by 0.3 for an early metal's d and 0.7 for a metal's p."}, "notes": ["Our DFT code projects the states on free atoms' orbitals, made orthogonal by Löwdin's method, and our own script averages over energy, so counts and shares are approximate.", "A shell's centre is the mean energy of the middle 80% of its filled states, over all its element's atoms, and its marks are the means around their 10% and 90% points. Its count includes its share of the bonds, so a formally empty shell has one too.", "Energies are from the Fermi level, and states are counted down to −12 eV, or −17 for Y 4d, Te 5s and Te 5p. A shell may have gaps between its marks, so its centre is a mean and needn't be a level. Weight in a distant band can pull a mark far out, and the centre too.", "Densities of states are of both spins, and are converged to about 5%, except beside narrow peaks and in dips. Those at the Fermi level are averaged over about 0.1 eV, so beside a steep edge they take in its tail.", "The rest of the states lies in shells that aren't named, such as most elements' outer s, or in no orbital, as between the atoms. Most metals' empty p shells aren't projected on, so their neighbours' counts and shares take in part of that weight.", "The d shell of Y is wide enough to take in part of the neighbours' states, so its weight in the filled states and at the Fermi level can be too high.", "These states are calculated without spin–orbit coupling, which would split Te 5p."], "caution": "The crystal's structure or ground state is in some doubt; see the notes after the results.", "structure": {"cell": {"a": 7.548, "b": 13.016, "c": 7.493, "beta": 109.51}, "sites": [["Y", "4i", 0.2176, 0, 0.7668], ["Y", "8j", 0.2198, 0.1479, 0.2215], ["Rh", "2a", 0, 0, 0], ["Te", "2d", 0, 0.5, 0.5], ["Te", "4g", 0, 0.336, 0], ["Te", "4h", 0, 0.1805, 0.5]], "relaxed_in": "r²SCAN+rVV10", "starting_structure": "a guess, made by putting other elements into another crystal's structure, and relaxing or resizing it with learned potentials"}, "values": {"filled_shells": {"Y 4d": {"electrons_per_atom": 2.1, "centre_eV": -2.79, "lower_mark_eV": null, "upper_mark_eV": -0.2}, "Rh 4d": {"electrons_per_atom": 8.2, "centre_eV": -2.8, "lower_mark_eV": -3.3, "upper_mark_eV": -2.5}, "Te 5s": {"electrons_per_atom": 1.7, "centre_eV": -12.35, "lower_mark_eV": -12.7, "upper_mark_eV": -11.9}, "Te 5p": {"electrons_per_atom": 4.6, "centre_eV": -4.0, "lower_mark_eV": -5.2, "upper_mark_eV": -2.7}}, "states_at_the_fermi_level_per_eV_per_atom": 0.47, "mean_states_per_eV_per_atom_in_ranges_from_the_fermi_level": {"−1.5 to 0 eV": 0.28, "−0.3 to 0 eV": 0.78, "0 to 0.3 eV": 0.32, "0 to 1.5 eV": 0.49}, "shares_at_the_fermi_level_percent": {"Y 4d": 75, "Te 5p": 6, "Rh 4d": 2, "the rest": 16}, "states_at_the_fermi_level_per_eV_per_atom_of_its_element": {"Y 4d": 0.71, "Rh 4d": 0.13, "Te 5s": 0.005, "Te 5p": 0.073}}, "ground_state": {"method": "r²SCAN+rVV10", "program": "our DFT code", "energy_above_hull_meV_per_atom": 0, "magnetic_order": "ferromagnetic", "kind_of_order_is_decided_in_this_method": false}, "notes_on_the_results": {"notes": ["Part of Y 4d lies far down, among the s bands, which pull its lower mark down to −7.7 eV, so that isn't given as a value.", "Within 1.5 eV of the Fermi level the density of states, per eV and atom and averaged over about 0.1 eV, is highest (0.90) at the upper end of that range. Unaveraged, it is under 0.002, as in a gap or a very light band, from about −1.97 to −0.82 eV.", "The remaining notes are on the crystal's structure and ground state.", "The magnetic order is undecided, since the lowest states are too close to rank with confidence. DFT often gives a metal weak moments that the real one lacks, so this one's may not be real."]}, "run_times": {"this_property": ["Our DFT code, r²SCAN+rVV10 single point with density of states (12 atoms, 180 k-points, 1,210-point k-mesh for the density of states, spin-polarised): 2.6 min on 16 vCPUs (AMD EPYC)."]}}